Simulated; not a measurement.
{"material": "Pm-3m AuZn(111) on P6₃/mmc YSF(0001)", "family": "metals on semiconductors and insulators", "design": {"substrate": "YSF", "film": "AuZn", "fit": 1}, "method": "One abrupt interface between two stoichiometric slabs in vacuum, at 0 K, with the film strained to the substrate. Indices are on the axes of each space group's standard setting. Each crystal was relaxed beforehand in r²SCAN+rVV10 in VASP. The learned potential PET-MAD ranked its faces and endings, and with D3 chose the arrangement, and but for magnetic metals and some other magnets set the film's thinning and inner displacements and each slab's far face, which DFT holds as they are. r²SCAN+rVV10 in our DFT code (PAW, 480 eV, dipole correction) relaxed up to 6 Å on each side of the interface, and the same atoms of each slab alone, for up to three pairs of endings. The values are those of the pair with the highest work of separation less the cost of its two cuts, which is the potential's less what the bare slabs gain in DFT. Band edges are those of the unstrained bulk crystals in HSE06, plus any spin–orbit shift from r²SCAN in VASP, lined up by the atoms' potentials in each slab's middle, and followed to the interface along any field there.", "check_against_measurements": {"summary": "The barriers were compared with published measurements on 249 pairs, whatever face was measured and with a pair's two barriers related by its measured gap, and were 0.45 eV off for electrons and 0.53 for holes (root mean square), with the largest misses on wide gaps. Their differences between two substrates under one metal beat predicting none, though for electrons only narrowly without the gaps of over 5 eV, but those between two metals on one substrate didn't: they were 0.44 eV off against 0.38, though 70% of those measured at 0.2 eV or more had the right sign. The works were compared with those of 62 pairs, mostly from liquid drops on ceramics or glass and then raised by 28% (the median by which the solid metals' calculated surface energies exceed their liquids' measured surface tensions), and were 0.76 J/m² too high on average, most of all on nitrides, SiC and diamond, and their differences were worse than predicting none (1.04 against 0.54 J/m²). The dipole is unchecked. Where two metals' barriers were calculated to differ by 0.65 eV or more, the measured difference was typically a third of that, so a ranking of metals is the calculation's, and may not hold in real contacts. The 25 electron barriers that were calculated at 0.6 eV or less, with 1.5 eV or more for holes, were 0.5 eV too low on average. About a fifth of the library was added after this comparison: most of its magnets, ordered alloys and semimetals, every crystal of over 24 atoms, and those with Pr, Nd or a noble gas. Eleven electron barriers with those metals, seven of them Cr's, were then 0.77 eV off, or 0.43 without Cr on BN, which was 2.2 eV too low. Three more were stopped unfinished.", "properties": {"electron barrier": {"bar": "missed, with an error in a change of substrate of 0.63 eV, against a bar of 0.40 and 1.31 for predicting no change", "least_change_taken_as_resolved": "0.65 eV"}, "hole barrier": {"bar": "missed, with an error in a change of substrate of 0.80 eV, against a bar of 0.40 and 1.71 for predicting no change", "least_change_taken_as_resolved": "0.8 eV"}}, "failed": {"a barrier's change between two metals on one substrate": "an error of 0.44 eV, against a bar of 0.40 and 0.38 for predicting no change", "work of separation": "an error in a change of 1.04 J/m², against a bar of 0.45 and 0.54 for predicting no change"}}, "known_limit": "Against measurements of liquid metals on crystals with a gap, this method's works of separation did worse than predicting no change. They are those of ideal, clean faces, and can be many times the measured ones, above all on diamond, SiC and nitrides.", "warnings": ["Nothing tests how far the two crystals would react in time, or whether this interface could be grown. Other faces, endings or oxygen contents can give very different values."], "caution": "Some of these results are doubtful; see the notes after them.", "substrate": {"formula": "YSF", "space_group": "P6_3/mmc", "lattice_lengths_A": [4.027, 4.027, 16.708], "face": "(0001)", "cells_in_the_ending": 2, "outer_planes_before_relaxing": "YF₂, S₂ at 2.7 Å", "on_the_relaxed_bare_face": "each element's outermost atom lies at a depth of 0.0 Å for F, 1.0 Å for Y and 2.9 Å for S", "hse06_gap_eV": 3.53, "r2scan_rvv10_gap_without_spin_orbit_coupling_eV": 2.94, "spin_orbit_coupling_included": true, "bare_ionisation_energy_eV": 7.42, "bare_electron_affinity_eV": 3.89}, "film": {"formula": "AuZn", "space_group": "Pm-3m", "lattice_lengths_A": [3.14, 3.14, 3.14], "face": "(111)", "cells_in_the_ending": 1, "outer_planes_before_relaxing": "Zn, Au at 0.9 Å, Zn at 1.8 Å, Au at 2.7 Å", "on_the_relaxed_bare_face": "each element's outermost atom lies at a depth of 0.0 Å for Zn and 0.2 Å for Au", "note": "The lattice lengths are the unstrained crystal's, and the bare levels the strained film's.", "bare_work_function_eV": 4.53}, "fit": "3 cells of AuZn(111) on 4 of YSF(0001), with [11-2] along [2-1-10], in 56.2 Å² and 114 atoms; the film is strained by +4.7% and +4.7% in the plane and −2.7% along its normal", "values": {"electron_barrier_eV": 0.61, "hole_barrier_eV": 2.93, "work_of_separation_J_per_m2": 0.37, "shortest_distance_across_A": 2.08, "interface_dipole_eV": 0.03}, "standard_errors": {"work_of_separation_J_per_m2": 0.04, "electron_barrier_eV": 0.61, "hole_barrier_eV": 0.61, "interface_dipole_eV": 0.45, "shortest_distance_across_A": 0.01}, "definitions": {"electron_barrier_eV": "The substrate's conduction edge less the Fermi level.", "hole_barrier_eV": "The Fermi level less the substrate's valence edge.", "work_of_separation_J_per_m2": "The energy to part the interface into two relaxed slabs, with the film still strained.", "shortest_distance_across_A": "The shortest distance between an atom of the substrate and one of the film.", "interface_dipole_eV": "How far joining raises the film's levels against the substrate's, from where a common vacuum level puts them.", "standard_errors": "Rough allowances for tied endings, a field in a slab, charge in r²SCAN's bands or a semimetal's gap on the k-mesh. They aren't statistical, and leave out the method's own error."}, "search": ["the learned potential PET-MAD, with D3's dispersion, relaxed 32 placings of 2 pairs of endings, and has a work of separation of 0.47 J/m² for this one", "YSF(0001) is made neutral by a partly filled outer plane, and ends, before relaxing and in 2 cells of its face, in YF₂, S₂ at 2.7 Å", "AuZn ends, before relaxing and in one cell of its face, in Zn, Au at 0.9 Å, Zn at 1.8 Å, Au at 2.7 Å"], "other_endings": ["in the same DFT with AuZn ending in Au, Zn at 0.9 Å, Au at 1.8 Å, Zn at 2.7 Å, which ranks 0.01 J/m² behind: electron barrier 1.84 eV, hole barrier 1.70 eV, dipole −0.87 eV and work of separation 0.28 J/m², with a bare work function of 4.85 eV for AuZn and Zn–F nearest across (its joined cell's furthest atom, of Y, moved 2.14 Å; less sure, for a rearranged joined cell, a rearranged bare slab, the start of a reaction or of mixing and a slab that may have changed form)", "another pair of endings ties with the first, in this ranking or in the potential's alone, so its values could have come first"], "bonding": "shortest distance across 2.08 Å (Zn–F, the film's atom first); contacts within 1.17 times their covalent radii and 0.7 Å of both atoms' shortest: Zn–F 3.6 per nm² at 2.08–2.09 Å, Au–Y 1.8 per nm² at 3.07 Å", "structure": {"cell_A": [[-4.027, 6.974, 0.0], [-4.027, -6.974, 0.0], [0.0, 0.0, 51.84]], "symbols": "F Y F S S Y Y S S Y F F Y F F S S Y Y S S Y F F Y F F S S Y Y S S Y F F F Y F S S Y Y S S Y F F Y F F S S Y Y S S Y F F Y F F S S Y Y S S Y F F Au Zn Au Zn Au Zn Au Zn Au Zn Au Zn Au Zn Au Zn Au Zn Au Zn Au Zn Au Zn Au Zn Au Zn Au Zn Au Zn Au Zn Au Zn Au Zn Au Zn Au Zn", "substrate_atoms": 72, "positions_from_the_learned_potential_A": [[-2.26, -3.34, 6.78], [-6.28, 1.29, 7.08], [-4.24, 2.47, 6.7], [-4.0, -2.34, 9.65], [-6.05, 1.17, 9.59], [-2.07, -3.46, 11.1], [-3.97, -0.04, 11.02], [-2.01, -1.16, 12.51], [-4.03, 2.32, 12.51], [-2.01, -1.16, 15.24], [-2.01, -3.49, 15.24], [-4.03, -2.32, 15.24], [-4.03, 2.32, 15.24], [-4.03, -0.0, 15.24], [-6.04, 1.16, 15.24], [-2.01, -1.16, 17.98], [-4.03, 2.32, 17.98], [-2.01, -3.49, 19.42], [-4.03, -0.0, 19.42], [-4.03, -2.32, 20.86], [-6.04, 1.16, 20.86], [-4.03, -2.32, 23.6], [-2.01, -3.49, 23.6], [-2.01, -1.16, 23.6], [-6.04, 1.16, 23.6], [-4.03, -0.0, 23.6], [-4.03, 2.32, 23.6], [-4.07, -2.28, 26.4], [-5.99, 1.12, 26.37], [-2.02, -3.49, 27.7], [-4.03, 0.0, 27.9], [-1.98, -1.21, 29.24], [-4.07, 2.41, 29.35], [-6.74, 1.5, 31.53], [-3.0, 4.48, 32.69], [-4.08, 6.8, 31.66], [-0.24, 0.14, 6.78], [-4.26, 4.78, 7.08], [-6.25, -1.02, 6.7], [-1.99, 1.14, 9.65], [-4.04, 4.66, 9.59], [-0.05, 0.03, 11.1], [-5.98, -3.52, 11.02], [-4.03, -4.65, 12.51], [-6.04, -1.16, 12.51], [-4.03, -4.65, 15.24], [0.0, 0.0, 15.24], [-2.01, 1.16, 15.24], [-6.04, -1.16, 15.24], [-6.04, -3.49, 15.24], [-4.03, 4.65, 15.24], [-4.03, -4.65, 17.98], [-6.04, -1.16, 17.98], [0.0, 0.0, 19.42], [-6.04, -3.49, 19.42], [-2.01, 1.16, 20.86], [-4.03, 4.65, 20.86], [-2.01, 1.16, 23.6], [0.0, 0.0, 23.6], [-4.03, -4.65, 23.6], [-4.03, 4.65, 23.6], [-6.04, -3.49, 23.6], [-6.04, -1.16, 23.6], [-2.07, 1.18, 26.4], [-3.98, 4.63, 26.35], [-0.01, 0.0, 27.72], [-6.03, -3.49, 27.85], [-3.96, -4.68, 29.25], [-6.14, -1.14, 29.39], [-4.18, 4.73, 30.97], [-5.6, 3.35, 31.82], [-4.09, -4.3, 32.53], [-5.7, -4.04, 45.14], [-3.02, 0.61, 44.69], [-4.36, 2.93, 43.96], [-1.73, 2.92, 42.67], [-3.06, 0.59, 41.94], [-4.4, 2.92, 41.17], [-1.71, 2.92, 40.17], [-3.05, 0.6, 39.29], [-4.71, 2.33, 38.08], [-2.01, 2.32, 37.53], [-3.5, -0.11, 36.92], [-4.94, 3.01, 35.25], [-2.16, 2.89, 34.97], [-3.49, 0.73, 34.44], [-1.67, -1.72, 45.14], [-3.02, -4.04, 44.69], [-4.36, -1.72, 43.96], [-1.73, -1.73, 42.67], [-3.06, -4.06, 41.94], [-4.4, -1.73, 41.17], [-1.71, -1.73, 40.17], [-3.05, -4.05, 39.29], [-4.74, -2.39, 38.1], [-2.04, -2.31, 37.49], [-3.35, -4.75, 36.79], [-4.93, -1.63, 35.28], [-2.09, -1.58, 34.79], [-3.6, -3.68, 34.38], [-5.7, 0.61, 45.14], [-7.04, -1.71, 44.69], [-4.36, -6.37, 43.96], [-5.75, 0.59, 42.67], [-3.06, 5.24, 41.94], [-0.38, 0.6, 41.17], [-5.73, 0.6, 40.17], [-3.05, 5.25, 39.29], [-0.72, -0.01, 38.03], [-6.08, 0.01, 37.46], [-3.44, 4.62, 36.82], [-0.77, 0.67, 35.16], [-6.07, 0.76, 34.53], [-3.46, 5.53, 34.36]], "relaxed_positions_A": [[-2.26, -3.34, 6.78], [-6.28, 1.29, 7.08], [-4.24, 2.47, 6.7], [-4.0, -2.34, 9.65], [-6.05, 1.17, 9.59], [-2.07, -3.46, 11.1], [-3.97, -0.04, 11.02], [-2.01, -1.16, 12.51], [-4.03, 2.32, 12.51], [-2.01, -1.16, 15.24], [-2.01, -3.49, 15.24], [-4.03, -2.32, 15.24], [-4.03, 2.32, 15.24], [-4.03, 0.0, 15.24], [-6.04, 1.16, 15.24], [-2.01, -1.16, 17.98], [-4.03, 2.32, 17.98], [-2.01, -3.49, 19.42], [-4.03, 0.0, 19.42], [-4.03, -2.32, 20.86], [-6.04, 1.16, 20.86], [-4.03, -2.32, 23.6], [-2.01, -3.49, 23.6], [-2.01, -1.16, 23.6], [-6.04, 1.16, 23.6], [-4.03, 0.0, 23.6], [-4.03, 2.32, 23.6], [-4.03, -2.28, 26.35], [-5.96, 1.1, 26.33], [-1.99, -3.5, 27.67], [-4.0, -0.0, 27.9], [-1.96, -1.23, 29.19], [-4.01, 2.41, 29.28], [-6.81, 1.5, 31.64], [-2.95, 4.59, 32.64], [-4.14, 6.81, 31.58], [-0.24, 0.14, 6.78], [-4.26, 4.78, 7.08], [-6.25, -1.02, 6.7], [-1.99, 1.14, 9.65], [-4.04, 4.66, 9.59], [-0.05, 0.03, 11.1], [-5.98, -3.52, 11.02], [-4.03, -4.65, 12.51], [-6.04, -1.16, 12.51], [-4.03, -4.65, 15.24], [0.0, 0.0, 15.24], [-2.01, 1.16, 15.24], [-6.04, -1.16, 15.24], [-6.04, -3.49, 15.24], [-4.03, 4.65, 15.24], [-4.03, -4.65, 17.98], [-6.04, -1.16, 17.98], [0.0, 0.0, 19.42], [-6.04, -3.49, 19.42], [-2.01, 1.16, 20.86], [-4.03, 4.65, 20.86], [-2.01, 1.16, 23.6], [0.0, 0.0, 23.6], [-4.03, -4.65, 23.6], [-4.03, 4.65, 23.6], [-6.04, -3.49, 23.6], [-6.04, -1.16, 23.6], [-2.05, 1.16, 26.36], [-3.95, 4.62, 26.31], [0.01, -0.0, 27.7], [-5.98, -3.5, 27.82], [-3.92, -4.7, 29.19], [-6.11, -1.17, 29.34], [-4.17, 4.71, 30.98], [-5.56, 3.28, 31.75], [-4.14, -4.19, 32.45], [-5.7, -3.99, 45.21], [-3.02, 0.66, 44.76], [-4.37, 2.98, 44.04], [-1.73, 2.97, 42.74], [-3.07, 0.64, 42.01], [-4.41, 2.98, 41.24], [-1.71, 2.97, 40.24], [-3.05, 0.65, 39.36], [-4.8, 2.23, 37.95], [-2.07, 2.26, 37.56], [-3.5, -0.15, 36.97], [-4.92, 3.1, 35.12], [-2.12, 3.0, 34.99], [-3.52, 0.85, 34.5], [-1.68, -1.66, 45.21], [-3.02, -3.98, 44.76], [-4.37, -1.67, 44.04], [-1.73, -1.68, 42.74], [-3.07, -4.01, 42.01], [-4.41, -1.67, 41.24], [-1.71, -1.67, 40.24], [-3.05, -4.0, 39.36], [-4.8, -2.44, 38.04], [-2.08, -2.39, 37.51], [-3.43, -4.78, 36.88], [-4.88, -1.55, 35.17], [-2.11, -1.53, 34.75], [-3.59, -3.68, 34.4], [-5.7, 0.66, 45.21], [-7.05, -1.66, 44.76], [-4.37, -6.32, 44.04], [-5.76, 0.64, 42.74], [-3.07, 5.29, 42.01], [-0.38, 0.65, 41.24], [-5.74, 0.65, 40.24], [-3.05, 5.3, 39.36], [-0.78, -0.08, 37.97], [-6.12, -0.06, 37.48], [-3.48, 4.57, 36.91], [-0.78, 0.73, 35.09], [-6.14, 0.82, 34.56], [-3.48, 5.54, 34.41]], "largest_force_eV_per_A": 0.061}, "notes_on_the_results": {"warnings": ["YSF's bare levels, and so the dipole, are those of its partly filled plane, and may be far from a real surface's. So may the line-up, where the crystals hardly bond.", "The joined cell has rearranged, moving an atom of F in YSF by 4.6 Å, and another search could end elsewhere.", "The crystals have begun to react or mix, and the values include that. These atoms have lost at least half of their shortest bonds to their own crystal, and are bonded to the other: 1 F of YSF (from Y to Zn).", "Alone, the slab of YSF has rearranged, moving an atom of Y by 2.5 Å, much as in the joined cell. Its bare levels are that slab's, and the work is measured against it.", "In the joined cell, through much of the slab of AuZn, some distances between neighbours have changed by about 0.6 Å beyond any strain, so it may no longer have the structure that is named."]}, "run_times": ["structure search with the learned potential PET-MAD and D3 (114 atoms): 330 s on 16 vCPUs (AMD EPYC).", "r²SCAN+rVV10 potentials and edges of a bulk crystal in our DFT code (12 atoms): 7 s on 16 vCPUs (AMD EPYC).", "HSE06 band edges of a bulk crystal in our DFT code (12 atoms): 9 s on 16 vCPUs (AMD EPYC).", "r²SCAN+rVV10 relaxation of a slab in our DFT code, 5 runs (42 to 114 atoms): 53 to 480 s each on 16 vCPUs (AMD EPYC, Intel Xeon).", "r²SCAN+rVV10 single point of a slab in our DFT code, 2 runs (114 atoms): 298 to 373 s each on 60 vCPUs (Intel Xeon).", "r²SCAN+rVV10 single point of a slab in our DFT code, 3 runs (42 to 72 atoms): 77 to 142 s each on 16 vCPUs (Intel Xeon)."]}